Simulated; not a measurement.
{"formula": "Bi2IrO6", "space_group": "Pc", "property": "surface energy and work function", "of": {"face": "(1 0 0)", "terminations": ["Bi, with 2 O at 1.34 Å, Bi at 2.65 Å and O at 3.71 Å beneath it as cut", "O, with O at 1.43 Å, Ir at 1.86 Å, O at 2.25 Å, O at 3.71 Å and Bi at 4.77 Å beneath it as cut"]}, "method": {"name": "r²SCAN on a slab", "program": "dft"}, "notes": ["The slab's two sides differ, so its energy and stress are their means, and any pair of numbers is in the order of the terminations.", "The slab is bare and stoichiometric. A learned potential (PET-OMat) chose its cut and starting positions, from which r²SCAN relaxed it, with its middle held.", "The values leave out spin–orbit coupling.", "The remaining notes are on the crystal's structure and ground state.", "Without a U, r²SCAN can turn an insulating oxide or halide with moments into a metal.", "The magnetic orders were compared without spin–orbit coupling, which is strong on Ir, and can change which is lowest.", "r²SCAN can give a metal moments that are too large, or that the real one lacks, and can choose the wrong order."], "caution": "Some of these results are doubtful; see the notes after them.", "values": {"mean_surface_energy_J_per_m2": null, "work_function_eV": null}, "structure": {"cell": {"a": 8.783, "b": 5.273, "c": 5.273, "beta": 106.88}, "sites": [["Bi", "2a", 0, 0.2373, 0], ["Bi", "2a", 0.3157, 0.2637, 0.6532], ["Ir", "2a", 0.6539, 0.2494, 0.2643], ["O", "2a", 0.1525, 0.0076, 0.8086], ["O", "2a", 0.159, 0.4916, 0.3129], ["O", "2a", 0.4325, 0.3274, 0.1432], ["O", "2a", 0.6019, 0.0486, 0.5361], ["O", "2a", 0.6997, 0.4483, 0.9863], ["O", "2a", 0.874, 0.1717, 0.3788]], "relaxed_in": "r²SCAN", "starting_structure": "a guess, made by putting other elements into another crystal's structure, and relaxing or resizing it with learned potentials", "slab": {"atoms": 36, "thickness_A": 16.8, "surface_cell": {"a": 5.27, "b": 5.27, "gamma": 90.0}}}, "ground_state": {"method": "r²SCAN", "program": "dft", "energy_above_hull_meV_per_atom": 16, "magnetic_order": "antiferromagnetic"}, "notes_on_the_results": {"notes": ["The slab, or the cell that it's set against, may not have kept the crystal's state of spins and orbitals. So its figures are unreliable, and none is given as a value.", "The cut breaks 14.4 Bi–O (2.39 to 2.51 Å) bonds per nm², besides 7.2 Bi–O (2.98 Å) contacts, for the two new faces together.", "The remaining notes are on the crystal's structure and ground state.", "Learned potentials relaxed some other structures of this formula and put them higher, and DFT didn't calculate them, so one may still be lower.", "Spin–orbit coupling takes the ground state's density of states at the Fermi level from 0.07 to 0.17 per eV per atom."], "on_the_method": {"known_error": "None applies, since it gives no value."}}, "run_times": {"this_property": ["The learned potential PET-OMat, first guess at the structure, which DFT may not use (18 atoms): 9 s on 4 vCPUs (AMD EPYC).", "The learned potential PET-OMat, screening and relaxations of candidate slabs, 5 runs: from 75 s (at most 96 atoms, 1 face) to 8.2 min (at most 96 atoms, 15 faces) on 16 vCPUs (AMD EPYC), summing to 19 min.", "r²SCAN relaxation in a fixed cell, 7 runs (spin-polarised, cell with vacuum): from 5.3 min (36 atoms, 35 k-points, 10 steps) to 13 min (72 atoms, 28 k-points, 10 steps) on 16 vCPUs (AMD EPYC), summing to 59 min.", "r²SCAN single point, 7 runs (spin-polarised): from 2.9 min (18 atoms, 1,001 k-points) to 11 min (72 atoms, 66 k-points, cell with vacuum) on 16 vCPUs, summing to 43 min.", "r²SCAN single point, 2 runs (spin-polarised): 3.8 min (36 atoms, 528 k-points) and 5.3 min (72 atoms, 66 k-points, cell with vacuum) on 32 vCPUs (AMD EPYC).", "r²SCAN single point with band energies (36 atoms, 77 k-points, bands at 29 k-points, spin-polarised, cell with vacuum): 6.1 min on 16 vCPUs (AMD EPYC).", "Together these used 39 vCPU-hours.", "These runs were for 5 cuts of its faces together."]}}